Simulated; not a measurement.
{"material": "I4₁/a AgTcO₄(001) on F-43m BN(100)", "family": "junctions of semiconductors and insulators", "design": {"substrate": "BN F-43m", "film": "AgTcO4", "fit": 1}, "method": "One abrupt interface between two stoichiometric slabs in vacuum, at 0 K, with the film strained to the substrate. Indices are on the axes of each space group's standard setting. Each crystal was relaxed beforehand in r²SCAN+rVV10 in VASP. The learned potential PET-MAD ranked its faces and endings, and with D3 chose the arrangement, and but for magnetic metals and some other magnets set the film's thinning and inner displacements and each slab's far face, which DFT holds as they are. r²SCAN+rVV10 in our DFT code (PAW, 480 eV, dipole correction) relaxed up to 6 Å on each side of the interface, and the same atoms of each slab alone, for up to three pairs of endings. The values are those of the pair with the highest work of separation less the cost of its two cuts, which is the potential's less what the bare slabs gain in DFT. Band edges are those of the unstrained bulk crystals in HSE06, plus any spin–orbit shift from r²SCAN in VASP, lined up by the atoms' potentials in each slab's middle, and followed to the interface along any field there.", "check_against_measurements": {"summary": "The valence offsets were compared with published measurements on 103 pairs, whatever face was measured, and the conduction offsets on 40, many of them derived from measured gaps. They were 0.91 and 0.93 eV off (root mean square). Half of the valence offsets were within 0.38 eV, but 19 missed by over 1 eV, and the worst by 3.9 eV. Sorted afterwards, those with a face that is said to be made neutral by a partly filled plane, or with a warning of a field, did no better than predicting no change, and those with a gap of over 6 eV were about 1.2 eV off. The work and the dipole are unchecked. About a fifth of the library was added after this comparison: most of its magnets, ordered alloys and semimetals, every crystal of over 24 atoms, and those with Pr, Nd or a noble gas.", "properties": {"valence offset": {"bar": "missed, with a mean error in a change of 0.92 eV, against a bar of 0.35 and 1.76 for predicting no change", "least_change_taken_as_resolved": "0.95 eV"}, "conduction offset": {"bar": "missed, with a mean error in a change of 0.70 eV, against a bar of 0.35 and 1.42 for predicting no change", "least_change_taken_as_resolved": "0.95 eV"}}}, "known_limit": "Our DFT code often warns that a k-mesh, which is shifted off Γ, lacks the crystal's symmetry. For 107 bulk crystals with that warning, the HSE06 gaps were within 0.1 eV of VASP's. Its effect on the slabs is untested.", "warnings": ["Nothing tests how far the two crystals would react in time, or whether this interface could be grown. Other faces, endings or oxygen contents can give very different values."], "caution": "Some of these results are doubtful; see the notes after them.", "substrate": {"formula": "BN", "space_group": "F-43m", "lattice_lengths_A": [3.611, 3.611, 3.611], "face": "(100)", "cells_in_the_ending": 2, "outer_planes_before_relaxing": "N, B₂ at 0.9 Å, N₂ at 1.8 Å, B₂ at 2.7 Å", "on_the_relaxed_bare_face": "each element's outermost atom lies at a depth of 0.0 Å for N and 0.9 Å for B", "hse06_gap_eV": 5.79, "r2scan_rvv10_gap_without_spin_orbit_coupling_eV": 4.96, "spin_orbit_coupling_included": false, "bare_ionisation_energy_eV": 10.19, "bare_electron_affinity_eV": 4.39}, "film": {"formula": "AgTcO4", "space_group": "I4_1/a", "lattice_lengths_A": [5.227, 5.227, 11.446], "face": "(001)", "cells_in_the_ending": 1, "outer_planes_before_relaxing": "O₂, AgTc at 1.0 Å, O₂ at 1.9 Å, O₂ at 2.9 Å", "on_the_relaxed_bare_face": "each element's outermost atom lies at a depth of 0.0 Å for O, 1.0 Å for Tc and 1.1 Å for Ag", "note": "The lattice lengths are the unstrained crystal's, and the bare levels the strained film's.", "hse06_gap_eV": 2.52, "r2scan_rvv10_gap_without_spin_orbit_coupling_eV": 1.58, "spin_orbit_coupling_included": true, "bare_ionisation_energy_eV": 7.96, "bare_electron_affinity_eV": 5.44}, "fit": "1 cell of AgTcO₄(001) on 4 of BN(100), with [010] along [01-1], in 26.1 Å² and 112 atoms; the film is strained by −2.3% and −2.3% in the plane and +2.9% along its normal", "values": {"valence_offset_eV": -0.59, "conduction_offset_eV": -3.87, "work_of_separation_J_per_m2": 4.04, "shortest_distance_across_A": 1.45, "interface_dipole_eV": -2.82, "alignment": "staggered (type II), with the lower conduction edge in AgTcO₄ and the higher valence edge in BN"}, "standard_errors": {"valence_offset_eV": 0.08, "conduction_offset_eV": 0.08, "interface_dipole_eV": 0.08}, "definitions": {"valence_offset_eV": "The film's valence edge less the substrate's.", "conduction_offset_eV": "The film's conduction edge less the substrate's.", "work_of_separation_J_per_m2": "The energy to part the interface into two relaxed slabs, with the film still strained.", "shortest_distance_across_A": "The shortest distance between an atom of the substrate and one of the film.", "interface_dipole_eV": "How far joining raises the film's levels against the substrate's, from where a common vacuum level puts them.", "standard_errors": "Rough allowances for tied endings, a field in a slab, charge in r²SCAN's bands or a semimetal's gap on the k-mesh. They aren't statistical, and leave out the method's own error."}, "search": ["the learned potential PET-MAD, with D3's dispersion, relaxed 32 placings of 2 pairs of endings, and has a work of separation of 3.80 J/m² for this one", "BN(100) is made neutral by a partly filled outer plane, and ends, before relaxing and in 2 cells of its face, in N, B₂ at 0.9 Å, N₂ at 1.8 Å, B₂ at 2.7 Å", "AgTcO₄ ends, before relaxing and in one cell of its face, in O₂, AgTc at 1.0 Å, O₂ at 1.9 Å, O₂ at 2.9 Å"], "other_endings": ["in the same DFT with BN ending in B, N₂ at 0.9 Å, B₂ at 1.8 Å, N₂ at 2.7 Å, which ranks 1.55 J/m² behind: valence offset −0.89 eV, conduction offset −4.16 eV, dipole +0.76 eV and work of separation 2.46 J/m², with a bare ionisation energy of 6.31 eV for BN and O–B nearest across (its joined cell's furthest atom, of Tc, moved 0.37 Å; less sure, for next to no gap in the joined cell)"], "bonding": "shortest distance across 1.45 Å (O–B, the film's atom first); contacts within 1.17 times their covalent radii and 0.7 Å of both atoms' shortest: O–B 15.3 per nm² at 1.45–1.55 Å, Tc–N 3.8 per nm² at 1.82 Å, Ag–N 3.8 per nm² at 2.09 Å", "structure": {"cell_A": [[0.0, 5.106, 0.0], [-5.106, 0.0, 0.0], [0.0, 0.0, 51.2]], "symbols": "N B B N N B B N N B B N N B B N N B B N N B B N N B B N N B B N N B B N N B B N N B B N N B B N N B B N N B B N N B B N N B B N O O Ag Tc O O O O Ag Tc O O O O Ag Tc O O O O Ag Tc O O O O Ag Tc O O O O Ag Tc O O O O Ag Tc O O O O Ag Tc O O", "substrate_atoms": 64, "positions_from_the_learned_potential_A": [[-0.0, 3.83, 6.73], [-1.0, 3.83, 7.68], [-1.56, 1.28, 7.68], [-1.28, 2.55, 8.51], [-3.83, 2.55, 8.51], [-0.0, 0.02, 9.43], [-5.11, 2.53, 9.43], [-0.0, 3.83, 10.31], [-0.0, 1.28, 10.32], [-1.28, 3.83, 11.22], [-1.28, 1.28, 11.22], [-1.28, 2.55, 12.13], [-3.83, 2.55, 12.13], [-5.11, 0.0, 13.03], [-5.11, 2.55, 13.03], [-5.11, 3.83, 13.93], [-5.11, 1.28, 13.93], [-3.83, 1.28, 14.83], [-1.28, 1.28, 14.83], [-1.28, 2.55, 15.74], [-3.83, 2.55, 15.74], [-5.11, 0.0, 16.64], [-0.0, 2.55, 16.64], [-5.11, 3.83, 17.53], [-0.0, 1.28, 17.53], [-3.83, 1.28, 18.43], [-1.27, 1.28, 18.43], [-1.28, 2.56, 19.33], [-3.83, 2.56, 19.33], [-5.09, 0.04, 20.25], [-0.0, 2.51, 20.27], [-0.02, 1.26, 21.08], [-2.56, 1.28, 6.73], [-3.55, 1.28, 7.68], [-4.12, 3.83, 7.68], [-3.83, 5.11, 8.51], [-1.28, 0.0, 8.51], [-2.55, 2.57, 9.43], [-2.55, 5.09, 9.43], [-2.55, 1.28, 10.31], [-2.55, 3.83, 10.32], [-3.83, 1.28, 11.22], [-3.83, 3.83, 11.22], [-3.83, 0.0, 12.13], [-1.28, 0.0, 12.13], [-2.55, 2.55, 13.03], [-2.55, 0.0, 13.03], [-2.55, 1.28, 13.93], [-2.55, 3.83, 13.93], [-1.28, 3.83, 14.83], [-3.83, 3.83, 14.83], [-3.83, 0.0, 15.74], [-1.28, 0.0, 15.74], [-2.55, 2.55, 16.64], [-2.55, 0.0, 16.64], [-2.55, 1.28, 17.54], [-2.55, 3.83, 17.53], [-1.27, 3.83, 18.43], [-3.83, 3.83, 18.43], [-3.83, 5.1, 19.32], [-1.27, 5.1, 19.32], [-2.56, 2.51, 20.24], [-2.56, 0.04, 20.23], [-2.5, 3.83, 21.1], [-0.74, 2.15, 44.47], [-3.03, 0.45, 44.47], [-4.44, 3.85, 43.41], [-1.88, 1.3, 43.52], [-2.71, 2.48, 42.57], [-1.05, 0.11, 42.56], [-3.66, 0.08, 41.39], [-0.11, 2.52, 41.38], [-1.89, 3.85, 40.5], [-4.43, 1.3, 40.44], [-0.54, 0.53, 39.48], [-3.22, 2.06, 39.48], [-3.21, 4.59, 38.41], [-0.55, 3.11, 38.41], [-1.88, 1.3, 37.44], [-4.44, 3.85, 37.44], [-0.07, 5.07, 36.48], [-3.7, 2.63, 36.48], [-1.14, 2.63, 35.47], [-2.62, 5.07, 35.47], [-4.44, 1.3, 34.5], [-1.88, 3.85, 34.5], [-3.1, 3.11, 33.53], [-0.66, 4.59, 33.53], [-0.66, 2.04, 32.52], [-3.1, 0.56, 32.52], [-4.44, 3.85, 31.56], [-1.88, 1.3, 31.56], [-2.62, 2.52, 30.59], [-1.15, 0.08, 30.59], [-3.7, 0.08, 29.58], [-0.07, 2.52, 29.58], [-1.88, 3.85, 28.61], [-4.44, 1.3, 28.61], [-0.55, 0.56, 27.64], [-3.21, 2.03, 27.64], [-3.21, 4.55, 26.45], [-0.6, 3.13, 26.44], [-1.64, 1.07, 25.64], [-4.32, 3.61, 25.53], [-4.87, 4.55, 24.16], [-3.58, 2.19, 24.86], [-1.3, 2.48, 23.32], [-2.18, 0.08, 23.52], [-4.07, 1.34, 22.89], [-1.39, 3.99, 22.56], [-2.55, 1.27, 20.99], [-5.08, 3.85, 21.08]], "relaxed_positions_A": [[-0.0, 3.83, 6.73], [-1.0, 3.83, 7.68], [-1.56, 1.28, 7.68], [-1.28, 2.55, 8.51], [-3.83, 2.55, 8.51], [-0.0, 0.02, 9.43], [-5.11, 2.53, 9.43], [-0.0, 3.83, 10.31], [-0.0, 1.28, 10.32], [-1.28, 3.83, 11.22], [-1.28, 1.28, 11.22], [-1.28, 2.55, 12.13], [-3.83, 2.55, 12.13], [-5.11, 0.0, 13.03], [-5.11, 2.55, 13.03], [-5.11, 3.83, 13.93], [-5.11, 1.28, 13.93], [-3.83, 1.28, 14.83], [-1.28, 1.28, 14.83], [-1.28, 2.55, 15.74], [-3.83, 2.55, 15.74], [-5.11, 0.0, 16.64], [0.0, 2.55, 16.64], [-5.11, 3.83, 17.53], [0.0, 1.28, 17.54], [-3.83, 1.28, 18.45], [-1.27, 1.27, 18.44], [-1.28, 2.56, 19.34], [-3.83, 2.56, 19.35], [-5.09, 0.01, 20.26], [-0.01, 2.52, 20.29], [-0.03, 1.25, 21.09], [-2.56, 1.28, 6.73], [-3.55, 1.28, 7.68], [-4.12, 3.83, 7.68], [-3.83, 5.11, 8.51], [-1.28, 0.0, 8.51], [-2.55, 2.57, 9.43], [-2.55, 5.09, 9.43], [-2.55, 1.28, 10.31], [-2.55, 3.83, 10.32], [-3.83, 1.28, 11.22], [-3.83, 3.83, 11.22], [-3.83, 0.0, 12.13], [-1.28, 0.0, 12.13], [-2.55, 2.55, 13.03], [-2.55, 0.0, 13.03], [-2.55, 1.28, 13.93], [-2.55, 3.83, 13.93], [-1.28, 3.83, 14.83], [-3.83, 3.83, 14.83], [-3.83, 0.0, 15.74], [-1.28, 0.0, 15.74], [-2.55, 2.55, 16.64], [-2.55, 0.0, 16.64], [-2.55, 1.28, 17.54], [-2.55, 3.83, 17.53], [-1.27, 3.83, 18.44], [-3.83, 3.82, 18.44], [-3.83, 5.1, 19.33], [-1.27, 5.1, 19.33], [-2.56, 2.51, 20.26], [-2.56, 0.04, 20.23], [-2.52, 3.83, 21.12], [-0.71, 2.13, 44.44], [-3.0, 0.42, 44.44], [-4.41, 3.83, 43.37], [-1.85, 1.28, 43.49], [-2.68, 2.46, 42.53], [-1.02, 0.09, 42.53], [-3.62, 0.06, 41.35], [-0.08, 2.5, 41.35], [-1.85, 3.83, 40.47], [-4.4, 1.28, 40.4], [-0.51, 0.51, 39.45], [-3.19, 2.04, 39.45], [-3.18, 4.57, 38.38], [-0.52, 3.09, 38.38], [-1.85, 1.28, 37.41], [-4.4, 3.83, 37.41], [-0.03, 5.05, 36.44], [-3.67, 2.61, 36.44], [-1.11, 2.61, 35.43], [-2.59, 5.05, 35.43], [-4.4, 1.28, 34.47], [-1.85, 3.83, 34.47], [-3.07, 3.09, 33.5], [-0.63, 4.57, 33.5], [-0.63, 2.01, 32.49], [-3.07, 0.54, 32.49], [-4.4, 3.83, 31.52], [-1.85, 1.28, 31.52], [-2.59, 2.5, 30.55], [-1.11, 0.05, 30.55], [-3.67, 0.05, 29.54], [-0.03, 2.5, 29.54], [-1.85, 3.83, 28.58], [-4.4, 1.28, 28.58], [-0.52, 0.54, 27.61], [-3.18, 2.01, 27.61], [-3.19, 4.6, 26.53], [-0.54, 3.08, 26.51], [-1.67, 1.15, 25.62], [-4.32, 3.7, 25.59], [-5.0, 4.75, 24.36], [-3.52, 2.38, 24.8], [-1.2, 2.58, 23.28], [-2.33, 0.05, 23.63], [-4.14, 1.49, 22.91], [-1.45, 4.11, 22.57], [-2.55, 1.27, 21.02], [-5.08, 3.84, 21.1]], "largest_force_eV_per_A": 0.094}, "notes_on_the_results": {"warnings": ["The slab of BN carries a field, by which its levels are put 0.53 eV higher at the interface than in its middle. The values are less sure for that.", "Alone, the slab of BN has states deep in its gap, as a face that isn't fully reconstructed does. Its bare levels, the dipole and the work may therefore be far from a real surface's, and so may the line-up where the crystals hardly bond.", "The slab of AgTcO₄ carries a field, by which its levels are put 0.13 eV lower at the interface than in its middle. The values are less sure for that.", "The joined cell has next to no gap in r²SCAN, so the offsets depend on how the states there are filled.", "The joined cell has rearranged, moving an atom of O in AgTcO₄ by 2.0 Å, and another search could end elsewhere.", "The crystals have begun to react or mix, and the values include that. These atoms have lost at least half of their shortest bonds to their own crystal, and are bonded to the other: 1 O of AgTcO₄ (from Tc to B)."]}, "run_times": ["structure search with the learned potential PET-MAD and D3 (112 atoms): 312 s on 16 vCPUs (AMD EPYC).", "r²SCAN+rVV10 potentials and edges of a bulk crystal in our DFT code, 2 runs (2 to 12 atoms): 5 to 7 s each on 16 vCPUs (AMD EPYC).", "HSE06 band edges of a bulk crystal in our DFT code, 2 runs (2 to 12 atoms): 6 to 22 s each on 16 vCPUs (AMD EPYC, Intel Xeon).", "r²SCAN+rVV10 relaxation of a slab in our DFT code, 5 runs (48 to 112 atoms): 59 to 1,501 s each on 16 vCPUs (Intel Xeon).", "r²SCAN+rVV10 single point of a slab in our DFT code, 5 runs (48 to 112 atoms): 16 to 236 s each on 16 vCPUs (AMD EPYC, Intel Xeon)."]}